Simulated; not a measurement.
{"series": "Adsorption of compounds of C on bare MgO(100)", "what_changes": "the ligands", "about": "These values are gathered from the members' own records, and the series may have further members that aren't given here. A pair of members is compared in the methods that have both. The methods disagree on it if two put it in opposite orders, each by more than any stated margin, and it's otherwise too close to tell if one is within that margin. Signs are counted likewise. A percentage is null where the mean size is within the margin. Agreement between methods doesn't show that they're right.", "quantities": [{"quantity": "adsorption energy, in eV", "methods_and_checks": ["Plane-wave PAW DFT, with one adsorbate in a periodic slab's cell. A learned potential proposed the poses, r²SCAN+rVV10 relaxed the best, and the other functionals took its lowest structure, which they relaxed again on metals and left as it was elsewhere, so another form may be lower in them. Each value is for the lowest structure found in which the adsorbate stays whole, counted from the clean slab and the free adsorbate, and is negative for binding. A member that reacted in every start, or in effect in its lowest structure, is missing. Reactions weren't searched for and no barrier was calculated, so a member with no remark on a lower product may be only metastable too. Members can also differ in their cell, as each one's coverage shows, and unlike surfaces in their slab's thickness and in how fully they're ended."], "members": [{"member": "CH4", "note": "0.7 per nm²; no bond to the surface", "r²SCAN+rVV10": -0.18, "rev-vdW-DF2": -0.12, "RPBE-D3": -0.23, "HSE06-D3": -0.24, "ωB97M-V": -0.18}, {"member": "CHF3", "note": "0.7 per nm²; F partly bonded to the surface's Mg at 2.50 Å; its class is unchecked against measurements", "r²SCAN+rVV10": -0.38, "rev-vdW-DF2": -0.23, "RPBE-D3": -0.23, "HSE06-D3": -0.33, "ωB97M-V": -0.35}, {"member": "CF4", "note": "0.7 per nm²; F partly bonded to the surface's Mg at 2.63 Å; its class is unchecked against measurements", "r²SCAN+rVV10": -0.28, "rev-vdW-DF2": -0.15, "RPBE-D3": -0.14, "HSE06-D3": -0.23, "ωB97M-V": -0.26}], "agreement": {"margin": 0.05, "all methods": {"on_each_member's_sign": {"agree": 3, "disagree": 0}, "on_each_pair's_order": {"agree": 1, "disagree": 1, "too_close_to_tell": 1}}, "rev-vdW-DF2 against r²SCAN+rVV10": {"on_each_member's_sign": {"agree": 3, "disagree": 0}, "on_each_pair's_order": {"agree": 2, "disagree": 0, "too_close_to_tell": 1}, "mean_difference": 0.113, "mean_absolute_difference_as_percent_of_the_mean_size": 40.5, "mean_absolute_difference_in_changes_between_members_as_percent_of_their_mean_size": 45.0}, "RPBE-D3 against r²SCAN+rVV10": {"on_each_member's_sign": {"agree": 3, "disagree": 0}, "on_each_pair's_order": {"agree": 1, "disagree": 1, "too_close_to_tell": 1}, "mean_difference": 0.08, "mean_absolute_difference_as_percent_of_the_mean_size": 40.5, "mean_absolute_difference_in_changes_between_members_as_percent_of_their_mean_size": 100.0}, "HSE06-D3 against r²SCAN+rVV10": {"on_each_member's_sign": {"agree": 3, "disagree": 0}, "on_each_pair's_order": {"agree": 2, "disagree": 0, "too_close_to_tell": 1}, "mean_difference": 0.0133, "mean_absolute_difference_as_percent_of_the_mean_size": 19.0, "mean_absolute_difference_in_changes_between_members_as_percent_of_their_mean_size": 55.0}, "ωB97M-V against r²SCAN+rVV10": {"on_each_member's_sign": {"agree": 3, "disagree": 0}, "on_each_pair's_order": {"agree": 3, "disagree": 0}, "mean_difference": 0.0167, "mean_absolute_difference_as_percent_of_the_mean_size": 6.0, "mean_absolute_difference_in_changes_between_members_as_percent_of_their_mean_size": 15.0}}}]}